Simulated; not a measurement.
{"film": "amorphous In–Ga–Zn oxide (In:Ga:Zn = 3:2:1)", "defect": "an oxygen vacancy", "series": "Oxygen vacancies in amorphous In–Ga–Zn oxide (In:Ga:Zn = 3:2:1), from site to site", "method": "Plane-wave PAW DFT in our DFT code, at the one k-point (¼, ¼, ¼) and at the film's own fixed lattice. r²SCAN found the structures, with the middle of a smooth cutoff at 330 eV in the searches and then at 540 eV. HSE06, DD-PBE0 and HISS are single points at those structures, at 510 eV. DD-PBE0 has 1/ε∞ = 0.267 of exact exchange, by the film's calculated ε∞, and HISS is a double range-separated hybrid. An even number of electrons was relaxed without spin, and then tested for a lower magnetic state in r²SCAN, but in the hybrids only at saddles with a narrow gap. \"HSE06, relaxed\" is no single point, but has each structure converged again in HSE06. At each charge DFT relaxed starting structures about the site, and for a full shell that stayed there a learned potential proposed more. The lowest form at the site was taken, which needn't be the lowest in the cell. Where hops were searched, it then settled, step by step, into any lower minimum that it reaches with its electrons kept, either over less than 0.2 eV or, if that minimum is no hop away, by a way no higher than its lowest hop. Values are for the settled form unless they say otherwise. A vacancy lies at that O site of the perfect film which is left over when all O are matched to those by the least movement, so it can move while trapped electrons stay on some of the same metals. An ionised one often settles at another site, and its main level then includes that move. Annealing, which wasn't done, would let an ionised one find lower sites and the glass close up further about it, and so raise its levels. A hop moves an O or H by over 1.5 Å to another site, or changes what an H is bonded to. It keeps any trapped electrons at every minimum and saddle on its way, and in r²SCAN has a barrier back of at least 0.15 eV. Its barrier is r²SCAN's highest saddle over the start, with no zero-point energy or correction for images. Where it has several, those within 0.1 eV of that one were tested too, and some lower ones, as where its prefactor is large. Its rate adds the waiting time over any of them that lengthens the wait by a quarter or more in some method. An untested one may still be the slowest. A rate is along that one way, and counts no time in any minimum but the start. A hop's end may fall further. A single hop may be undone, so these aren't the activation energies of diffusion. Climbing-image nudged elastic bands (NEBs) ran towards the likeliest neighbouring minima. A saddle was sought at each hump, and any that converged was relaxed down both sides, until saddles, or NEBs with no hump, joined the two ends, or a few rounds had run. The lowest hops found are given, with each sort of end in turn. Rates are from harmonic transition-state theory with quantum modes and no thermal expansion, times Skodje and Truhlar's tunnelling factor for a parabolic barrier. A prefactor is one saddle's rate divided by exp(−barrier/kT), so it includes the zero-point energy, which the barrier leaves out. Every method's rate has r²SCAN's prefactor, in which any other mode within 15 cm⁻¹ of zero counts as 15. The modes are the whole cell's, at the lower cutoff. Structures and charges are r²SCAN's. In, Ga and Zn count as bonded to O within 2.65, 2.35 and 2.5 Å, and to H within 2.45, 2.2 and 2.25. A bond to O is broken or made if it passes that by 0.15 Å on both sides. Coordinates are in Å from the O, the vacant site, the H or the middle of two H.", "film's_making": "The film is modelled by 8 cubic, periodic and stoichiometric cells of 174 atoms, with no surface and no hydrogen of their own. A learned potential cooled each from a melt, at 10 K/ps from 1,900 to 700 K, at no pressure. r²SCAN relaxed the cells to zero pressure, though a cube keeps a shear stress of about 1 GPa, and aged them: it put a vacancy (neutral, and +2) or a proton at each O, or a hydride beside each metal atom, relaxed, undid that and relaxed again, and kept any form that was over 0.04 eV lower with no O–O or metal–metal bond. A wider search can still find lower ones. A sputtered or ALD film isn't made so, and its structure may differ.", "known_errors": "At 34 sites r²SCAN's search was repeated with twice the effort and another seed. Of their 50 lowest barriers, 37 stayed within 0.05 eV. The rest moved by a median of 24%, and three several-fold, mostly as the defect began in another form. At the full cutoff and with opposite finite differences, 12 hops' r²SCAN prefactors moved by 0.08 of a decade (root mean square; 20%), but the harmonic approximation itself wasn't tested. Converged again in cells eight times as large, in r²SCAN at the lower cutoff, 61 barriers moved by 0.10 eV (root mean square; 12% of their mean), and most where the defect rearranges the film widely. Nine more had saddles whose filled level lay over r²SCAN's conduction edge or within 0.3 eV of it, and at least four of those ionised. Even with their electrons kept at the defect, the nine fell by 25% on average (17% in HSE06 at those structures), and two by over 75%. At the same structures, 31 r²SCAN barriers differed in VASP by 0.05 eV (root mean square; 6%). Against the RPA at the same structures, 36 barriers of defects with H were on average 12% lower in r²SCAN, and 7 to 8% in HSE06 and DD-PBE0, while HISS's scattered by 12%. For 24 of bare vacancies, the root mean square difference was 5% in HSE06 and DD-PBE0, 10% in r²SCAN and 14% in HISS. ", "lab_check": "We found no measured barrier or rate that is known to be this defect's, so these values are unchecked. Models of films' anneals and transistors' drift that were built on like calculations have missed their tests against measurements.", "cell": {"atoms": "In36 Ga24 Zn12 O102", "side_Å": 13.09, "film's_density_g/cm³": 6.15}, "site": "cell 6, site 108 (InGa2), an O that was chosen at random, apart from its cell's others", "charges": [{"charge": "+2", "start": {"vacant_O_site_in_the_perfect_film,_which_isn't_the_chosen_one": {"its_metals_(and_how_many_O_each_has)": "Ga at 1.87 Å (4 O), Ga at 1.89 Å (4 O), In at 2.17 Å (5 O), In at 2.59 Å (6 O)", "Bader_charge_e": -1.33, "electron's_potential_energy_over_the_mean_at_O_eV": -0.71}}, "search": "30 relaxations at neighbouring places, 127 NEBs and 131 saddles, after pooling with another search in this cell", "hops": [{"hop": "the vacancy moves", "saddles_on_the_way": 1, "at_the_highest": "a rearrangement on the way", "film's_change": {"furthest_move": "O by 2.03 Å", "move_over_0.5_Å": "4 O and 1 Zn", "bonds_broken": "1 Ga–O and 3 Zn–O", "bonds_made": "1 In–O and 5 Zn–O"}, "saddle": {"its_unstable_mode_moves_most": "Zn", "moving_O's_metals": "Ga at 1.88 Å (5 O), Zn at 1.96 Å (4 O), In at 2.12 Å (5 O)", "atoms_within_3.5_Å_of_the_moving_O_xyz": "O 0.00 0.00 0.00; Ga 1.46 0.72 -0.93; Zn -0.62 1.08 1.51; In -1.55 -0.69 -1.27; Zn 1.61 -0.80 1.81; O 2.31 1.06 0.97; O 0.39 1.77 -2.17; O -2.63 -0.90 0.58; O 0.25 -0.12 2.88; O 2.29 -0.82 -1.66; O -0.52 -0.74 -3.12; O -2.47 1.55 1.86", "imaginary_wavenumber_cm⁻¹": 68}, "end": {"metals_about_the_emptied_site": "InGaZn"}, "end_over_the_start_eV": {"r²SCAN": 0.49, "HSE06": 0.5, "DD-PBE0": 0.48, "HISS": 0.45, "HSE06, relaxed": 0.49}, "barrier_eV": {"r²SCAN": 0.83, "HSE06": 0.83, "DD-PBE0": 0.82, "HISS": 0.75, "HSE06, relaxed": 0.83}, "barrier's_range_across_methods": {"eV": 0.08, "percent_of_their_mean": 10}, "zero-point_change_eV": 0.05, "rates": {"100 °C": {"prefactor_THz": 0.27, "log10_of_the_rate_per_second": {"r²SCAN": 0.2, "HSE06": 0.2, "DD-PBE0": 0.4, "HISS": 1.3, "HSE06, relaxed": 0.2}, "range_in_decades": 1.1}, "250 °C": {"prefactor_THz": 0.34, "log10_of_the_rate_per_second": {"r²SCAN": 3.5, "HSE06": 3.5, "DD-PBE0": 3.7, "HISS": 4.3, "HSE06, relaxed": 3.5}, "range_in_decades": 0.8}, "400 °C": {"prefactor_THz": 0.38, "log10_of_the_rate_per_second": {"r²SCAN": 5.3, "HSE06": 5.4, "DD-PBE0": 5.5, "HISS": 5.9, "HSE06, relaxed": 5.3}, "range_in_decades": 0.6}}}, {"hop": "the vacancy moves", "saddles_on_the_way": 3, "film's_change": {"furthest_move": "O by 1.73 Å", "move_over_0.5_Å": "6 O, 1 Ga and 1 In", "bonds_broken": "2 In–O and 2 Ga–O", "bonds_made": "4 In–O and 2 Ga–O"}, "saddle": {"its_unstable_mode_moves_most": "O", "moving_O's_metals": "Zn at 1.99 Å (4 O), In at 2.15 Å (6 O), Zn at 2.33 Å (5 O)", "atoms_within_3.5_Å_of_the_moving_O_xyz": "O 0.00 0.00 0.00; Zn -0.69 -1.86 0.12; In -0.80 1.16 1.63; Zn 2.16 -0.48 -0.74; In -0.58 0.14 -2.69; O -0.42 -2.01 -1.84; O 2.73 0.17 1.17; O -1.16 -0.80 2.69; In 1.59 -1.65 2.03; O 2.08 -2.33 -0.06; O -2.61 -1.78 0.57; O -0.22 2.44 -2.16; O 0.88 2.33 2.21; Ga 2.38 2.06 1.18", "imaginary_wavenumber_cm⁻¹": 68}, "end": {"metals_about_the_emptied_site": "In2Zn2"}, "end_over_the_start_eV": {"r²SCAN": 0.66, "HSE06": 0.97, "DD-PBE0": 1.01, "HISS": 1.32, "HSE06, relaxed": 0.97}, "barrier_eV": {"r²SCAN": 0.9, "HSE06": 1.21, "DD-PBE0": 1.25, "HISS": 1.61, "HSE06, relaxed": 1.18}, "barrier's_range_across_methods": {"eV": 0.71, "percent_of_their_mean": 58}, "zero-point_change_eV": -0.11, "rates": {"100 °C": {"prefactor_THz": 350.0, "log10_of_the_rate_per_second": {"r²SCAN": 2.4, "HSE06": -1.8, "DD-PBE0": -2.4, "HISS": -7.2, "HSE06, relaxed": -1.4}, "range_in_decades": 9.6}, "250 °C": {"prefactor_THz": 220.0, "log10_of_the_rate_per_second": {"r²SCAN": 5.7, "HSE06": 2.7, "DD-PBE0": 2.2, "HISS": -1.2, "HSE06, relaxed": 3.0}, "range_in_decades": 6.8}, "400 °C": {"prefactor_THz": 180.0, "log10_of_the_rate_per_second": {"r²SCAN": 7.5, "HSE06": 5.2, "DD-PBE0": 4.8, "HISS": 2.2, "HSE06, relaxed": 5.4}, "range_in_decades": 5.3}}}, {"hop": "the vacancy moves", "saddles_on_the_way": 1, "at_the_highest": "a rearrangement on the way", "film's_change": {"furthest_move": "O by 2.33 Å", "move_over_0.5_Å": "5 O, 1 Ga and 1 In", "bonds_broken": "5 In–O and 6 Ga–O", "bonds_made": "3 In–O and 4 Ga–O"}, "saddle": {"its_unstable_mode_moves_most": "Ga", "moving_O's_metals": "Ga at 1.93 Å (5 O), In at 2.06 Å (5 O), In at 2.11 Å (6 O)", "atoms_within_3.5_Å_of_the_moving_O_xyz": "O 0.00 0.00 0.00; Ga 0.56 -1.68 0.78; In -2.04 -0.30 -0.06; In 1.39 1.42 0.72; Ga 0.87 -0.07 -2.40; O -1.13 -2.29 0.21; O 1.93 -0.48 1.62; O 1.59 1.43 -1.57; O 1.16 -1.81 -2.11; O 0.08 3.05 0.07; O -0.77 0.28 -3.07; O -0.16 -1.90 2.67; O -2.76 1.81 0.44", "imaginary_wavenumber_cm⁻¹": 103}, "end": {"metals_about_the_emptied_site": "In4"}, "end_over_the_start_eV": {"r²SCAN": 0.56, "HSE06": 0.49, "DD-PBE0": 0.48, "HISS": 0.42, "HSE06, relaxed": 0.49}, "barrier_eV": {"r²SCAN": 1.08, "HSE06": 1.06, "DD-PBE0": 1.07, "HISS": 1.11, "HSE06, relaxed": 1.05}, "barrier's_range_across_methods": {"eV": 0.07, "percent_of_their_mean": 6}, "zero-point_change_eV": -0.01, "rates": {"100 °C": {"prefactor_THz": 76.0, "log10_of_the_rate_per_second": {"r²SCAN": -0.7, "HSE06": -0.4, "DD-PBE0": -0.5, "HISS": -1.1, "HSE06, relaxed": -0.3}, "range_in_decades": 0.9}, "250 °C": {"prefactor_THz": 82.0, "log10_of_the_rate_per_second": {"r²SCAN": 3.5, "HSE06": 3.7, "DD-PBE0": 3.6, "HISS": 3.2, "HSE06, relaxed": 3.8}, "range_in_decades": 0.6}, "400 °C": {"prefactor_THz": 85.0, "log10_of_the_rate_per_second": {"r²SCAN": 5.9, "HSE06": 6.0, "DD-PBE0": 5.9, "HISS": 5.6, "HSE06, relaxed": 6.1}, "range_in_decades": 0.5}}}]}, {"charge": "0", "start": {"vacant_O_site_in_the_perfect_film": {"its_metals_(and_how_many_O_each_has)": "Ga at 1.85 Å (4 O), Ga at 1.88 Å (4 O), In at 2.20 Å (5 O)", "Bader_charge_e": -1.32, "electron's_potential_energy_over_the_mean_at_O_eV": -0.1}, "trapped_electrons": {"of_the_highest_filled_level": "Ga with 3 O has 22% (and gains 0.69 e), Ga with 3 O has 16% (and gains 0.51 e)", "closest_of_those_metals": "Ga–Ga at 2.60 Å, against 3.15 in the perfect film"}}, "search": "12 relaxations at neighbouring places, 15 NEBs and 21 saddles", "ionising": "It can give electrons to the conduction band. In r²SCAN the lowest such way found has its top 0.53 eV over the start. That is only an upper bound, and has no rate, since the band lies well over its true edge at this k-point.", "hops": "None with a converged saddle and its electrons trapped all the way was found within about 3.5 eV, which doesn't show that there is none."}], "note_on_the_runs": "A run of rough relaxations has up to four, with the time of all and the steps of the longest.", "run_times": ["rough r²SCAN relaxations of a search, in our DFT code, 9 runs (173 atoms): 183 to 815 s each on 8 vCPUs (AMD EPYC, Intel Xeon).", "rough r²SCAN bands, with their saddles and descents, in our DFT code, 142 runs (173 atoms): 107 to 3,277 s each on 8 vCPUs (AMD EPYC, AMD EPYC 9755, Intel Xeon).", "r²SCAN saddle search and single point, in our DFT code, 7 runs (173 atoms): 248 to 689 s each on 8 vCPUs (AMD EPYC, AMD EPYC 9755, Intel Xeon).", "rough r²SCAN relaxations of a search, in our DFT code, 6 runs (173 atoms): 810 to 2,872 s each on 4 vCPUs (AMD EPYC 9755, Intel Xeon).", "a rough r²SCAN saddle and its descents, in our DFT code, 5 runs (173 atoms): 329 to 675 s each on 4 vCPUs (AMD EPYC, AMD EPYC 9755, Intel Xeon).", "single points in HSE06, DD-PBE0, HISS, with the search for lower states, in our DFT code, 6 runs (173 atoms): 41 to 75 s each on one H100.", "HSE06 saddle search and single point, in our DFT code, 3 runs (173 atoms): 30 to 92 s each on one H100.", "r²SCAN relaxation and single point, in our DFT code, 3 runs (173 atoms): 330 to 353 s each on 8 vCPUs (AMD EPYC 9755).", "HSE06 relaxation and single point, in our DFT code, 3 runs (173 atoms): 23 to 39 s each on one H100.", "the whole cell's rough r²SCAN force constants, by finite differences, in our DFT code, 5 runs (173 atoms): 180 to 246 s each on one H100.", "single points in r²SCAN, HSE06, DD-PBE0, HISS, with the search for lower states, in our DFT code, 2 runs (173 atoms): 45 to 82 s each on one H100."]}